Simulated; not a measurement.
{"series": "Diffusion of Co in place of Cu, with one Cu vacancy, along grain boundaries of CuAl2 (θ phase)", "what_changes": "the boundary", "about": "These values are gathered from the members' own records, and the series may have further members that aren't given here. A pair of members is compared in the methods that have both. The methods disagree on it if two put it in opposite orders, each by more than any stated margin, and it's otherwise too close to tell if one is within that margin. Signs are counted likewise. A percentage is null where the mean size is within the margin. Agreement between methods doesn't show that they're right.", "quantities": [{"quantity": "migration barrier in the easiest direction, in eV", "methods_and_checks": ["r²SCAN forms and saddles in the DFT code, from a learned potential's search, with the other methods as single points on those structures, scaled to their own lattices. They're at 0 K, with one defect in a small periodic cell. Each migration barrier counts from the lowest state in its own cell, so a boundary that binds the mover can have a higher one than the crystal and still carry more. A migration barrier leaves out the cost of forming the defect. Antisites weren't sought beside a guest, while one of the host's own defects stands for any small group that was found with that atom less or more. Too few measurements could be compared to pass or fail our migration barriers in conducting compounds. The mean error of r²SCAN was 1.56 eV for 3 loosely measured activation energies of guests in films of TiN (205% of their size, with all of ours too high). Such measurements disagree widely, and a film may have open gaps between its grains."], "members": [{"member": "(101)[010] symmetric tilt boundary", "note": "At the boundary a lone Cu vacancy's lowest route passes through antisites in r²SCAN. Those weren't sought systematically beside the guest, so the guest's barrier may be too high, and its values don't compare with that vacancy's.", "r²SCAN": 1.94, "PBEsol": 1.96, "RPBE": 1.7}, {"member": "(112)[1-10] symmetric tilt boundary", "note": "At the boundary its lowest form is Al on Cu, Cu on Al, Cu on Al and an empty site of Cu, which in r²SCAN is 0.00 eV under the lowest listed one with no antisite. For Co in place of Cu, with one Cu vacancy, at the boundary: its lowest form has an atom on another element's site, and might come apart. Such forms weren't sought systematically, so other cells may have one that was missed. The relaxed hops of its routes don't pass that form, so its barriers assume equilibrium between the forms, and leaving it may take more. At the boundary a lone Cu vacancy's lowest route passes through antisites in r²SCAN. Those weren't sought systematically beside the guest, so the guest's barrier may be too high, and its values don't compare with that vacancy's.", "r²SCAN": 2.88, "PBEsol": 2.89, "RPBE": 2.45}, {"member": "Σ5 (310)[001] symmetric tilt boundary", "note": "For Co in place of Cu, with one Cu vacancy, at the boundary: its route along [001] passes a form with an atom on another element's site, and such routes weren't sought systematically. At the boundary a lone Cu vacancy's lowest route passes through antisites in r²SCAN. Those weren't sought systematically beside the guest, so the guest's barrier may be too high, and its values don't compare with that vacancy's.", "r²SCAN": 1.8, "PBEsol": 1.71, "RPBE": 1.52}, {"member": "(211) twin boundary", "note": "For Co in place of Cu, with one Cu vacancy, at the boundary: its route along [01-1] passes a form with an atom on another element's site, and such routes weren't sought systematically. For Co in place of Cu, with one Cu vacancy, at the boundary: its highest hop along [01-1] moves 3 atoms at once, by 6.5 Å in all, in a cell only 8.4 Å wide, so its barrier may depend on that width. At the boundary a lone Cu vacancy's lowest route passes through antisites in r²SCAN. Those weren't sought systematically beside the guest, so the guest's barrier may be too high, and its values don't compare with that vacancy's.", "r²SCAN": 2.11, "PBEsol": 2.06, "RPBE": 1.81}], "agreement": {"margin": 0.05, "PBEsol against r²SCAN": {"on_each_member's_sign": {"agree": 4, "disagree": 0}, "on_each_pair's_order": {"agree": 6, "disagree": 0}, "mean_difference": -0.0275, "mean_absolute_difference_as_percent_of_the_mean_size": 1.9, "mean_absolute_difference_in_changes_between_members_as_percent_of_their_mean_size": 11.4}, "RPBE against r²SCAN": {"on_each_member's_sign": {"agree": 4, "disagree": 0}, "on_each_pair's_order": {"agree": 6, "disagree": 0}, "mean_difference": -0.312, "mean_absolute_difference_as_percent_of_the_mean_size": 14.3, "mean_absolute_difference_in_changes_between_members_as_percent_of_their_mean_size": 17.3}}}, {"quantity": "segregation energy of the lowest state, in eV (negative where it's bound)", "methods_and_checks": ["r²SCAN forms and saddles in the DFT code, from a learned potential's search, with the other methods as single points on those structures, scaled to their own lattices. They're at 0 K, with one defect in a small periodic cell. Each migration barrier counts from the lowest state in its own cell, so a boundary that binds the mover can have a higher one than the crystal and still carry more. A migration barrier leaves out the cost of forming the defect. Antisites weren't sought beside a guest, while one of the host's own defects stands for any small group that was found with that atom less or more. Too few measurements could be compared to pass or fail our migration barriers in conducting compounds. The mean error of r²SCAN was 1.56 eV for 3 loosely measured activation energies of guests in films of TiN (205% of their size, with all of ours too high). Such measurements disagree widely, and a film may have open gaps between its grains. "], "members": [{"member": "(101)[010] symmetric tilt boundary", "note": "For Co in place of Cu, with one Cu vacancy, in the perfect crystal: its route in any direction passes a form with an atom on another element's site, and such routes weren't sought systematically. At the boundary a lone Cu vacancy's lowest route passes through antisites in r²SCAN. Those weren't sought systematically beside the guest, so the guest's barrier may be too high, and its values don't compare with that vacancy's.", "r²SCAN": -0.28, "PBEsol": -0.26, "RPBE": -0.27}, {"member": "(112)[1-10] symmetric tilt boundary", "note": "At the boundary its lowest form is Al on Cu, Cu on Al, Cu on Al and an empty site of Cu, which in r²SCAN is 0.00 eV under the lowest listed one with no antisite. For Co in place of Cu, with one Cu vacancy, at the boundary: its lowest form has an atom on another element's site, and might come apart. Such forms weren't sought systematically, so other cells may have one that was missed. The relaxed hops of its routes don't pass that form, so its barriers assume equilibrium between the forms, and leaving it may take more. For Co in place of Cu, with one Cu vacancy, in the perfect crystal: its route in any direction passes a form with an atom on another element's site, and such routes weren't sought systematically. At the boundary a lone Cu vacancy's lowest route passes through antisites in r²SCAN. Those weren't sought systematically beside the guest, so the guest's barrier may be too high, and its values don't compare with that vacancy's.", "r²SCAN": -1.27, "PBEsol": -1.3, "RPBE": -1.13}, {"member": "Σ5 (310)[001] symmetric tilt boundary", "note": "For Co in place of Cu, with one Cu vacancy, at the boundary: its route along [001] passes a form with an atom on another element's site, and such routes weren't sought systematically. For Co in place of Cu, with one Cu vacancy, in the perfect crystal: its route in any direction passes a form with an atom on another element's site, and such routes weren't sought systematically. At the boundary a lone Cu vacancy's lowest route passes through antisites in r²SCAN. Those weren't sought systematically beside the guest, so the guest's barrier may be too high, and its values don't compare with that vacancy's.", "r²SCAN": -0.32, "PBEsol": -0.33, "RPBE": -0.35}, {"member": "(211) twin boundary", "note": "For Co in place of Cu, with one Cu vacancy, at the boundary: its route along [01-1] passes a form with an atom on another element's site, and such routes weren't sought systematically. For Co in place of Cu, with one Cu vacancy, at the boundary: its highest hop along [01-1] moves 3 atoms at once, by 6.5 Å in all, in a cell only 8.4 Å wide, so its barrier may depend on that width. For Co in place of Cu, with one Cu vacancy, in the perfect crystal: its route in any direction passes a form with an atom on another element's site, and such routes weren't sought systematically. At the boundary a lone Cu vacancy's lowest route passes through antisites in r²SCAN. Those weren't sought systematically beside the guest, so the guest's barrier may be too high, and its values don't compare with that vacancy's.", "r²SCAN": -0.6, "PBEsol": -0.57, "RPBE": -0.55}], "agreement": {"margin": 0.05, "PBEsol against r²SCAN": {"on_each_member's_sign": {"agree": 4, "disagree": 0}, "on_each_pair's_order": {"agree": 5, "disagree": 0, "too_close_to_tell": 1}, "mean_difference": 0.0025, "mean_absolute_difference_as_percent_of_the_mean_size": 3.6, "mean_absolute_difference_in_changes_between_members_as_percent_of_their_mean_size": 6.5}, "RPBE against r²SCAN": {"on_each_member's_sign": {"agree": 4, "disagree": 0}, "on_each_pair's_order": {"agree": 5, "disagree": 0, "too_close_to_tell": 1}, "mean_difference": 0.0425, "mean_absolute_difference_as_percent_of_the_mean_size": 9.3, "mean_absolute_difference_in_changes_between_members_as_percent_of_their_mean_size": 16.9}}}, {"quantity": "migration barrier in the easiest direction less the perfect crystal's, in eV", "methods_and_checks": ["r²SCAN forms and saddles in the DFT code, from a learned potential's search, with the other methods as single points on those structures, scaled to their own lattices. They're at 0 K, with one defect in a small periodic cell. Each migration barrier counts from the lowest state in its own cell, so a boundary that binds the mover can have a higher one than the crystal and still carry more. A migration barrier leaves out the cost of forming the defect. Antisites weren't sought beside a guest, while one of the host's own defects stands for any small group that was found with that atom less or more. Too few measurements could be compared to pass or fail our migration barriers in conducting compounds. The mean error of r²SCAN was 1.56 eV for 3 loosely measured activation energies of guests in films of TiN (205% of their size, with all of ours too high). Such measurements disagree widely, and a film may have open gaps between its grains."], "members": [{"member": "(101)[010] symmetric tilt boundary", "note": "For Co in place of Cu, with one Cu vacancy, in the perfect crystal: its route in any direction passes a form with an atom on another element's site, and such routes weren't sought systematically. At the boundary a lone Cu vacancy's lowest route passes through antisites in r²SCAN. Those weren't sought systematically beside the guest, so the guest's barrier may be too high, and its values don't compare with that vacancy's.", "r²SCAN": 0.24, "PBEsol": 0.28, "RPBE": 0.28}, {"member": "(112)[1-10] symmetric tilt boundary", "note": "At the boundary its lowest form is Al on Cu, Cu on Al, Cu on Al and an empty site of Cu, which in r²SCAN is 0.00 eV under the lowest listed one with no antisite. For Co in place of Cu, with one Cu vacancy, at the boundary: its lowest form has an atom on another element's site, and might come apart. Such forms weren't sought systematically, so other cells may have one that was missed. The relaxed hops of its routes don't pass that form, so its barriers assume equilibrium between the forms, and leaving it may take more. For Co in place of Cu, with one Cu vacancy, in the perfect crystal: its route in any direction passes a form with an atom on another element's site, and such routes weren't sought systematically. At the boundary a lone Cu vacancy's lowest route passes through antisites in r²SCAN. Those weren't sought systematically beside the guest, so the guest's barrier may be too high, and its values don't compare with that vacancy's.", "r²SCAN": 1.18, "PBEsol": 1.21, "RPBE": 1.02}, {"member": "Σ5 (310)[001] symmetric tilt boundary", "note": "For Co in place of Cu, with one Cu vacancy, at the boundary: its route along [001] passes a form with an atom on another element's site, and such routes weren't sought systematically. For Co in place of Cu, with one Cu vacancy, in the perfect crystal: its route in any direction passes a form with an atom on another element's site, and such routes weren't sought systematically. At the boundary a lone Cu vacancy's lowest route passes through antisites in r²SCAN. Those weren't sought systematically beside the guest, so the guest's barrier may be too high, and its values don't compare with that vacancy's.", "r²SCAN": 0.1, "PBEsol": 0.03, "RPBE": 0.09}, {"member": "(211) twin boundary", "note": "For Co in place of Cu, with one Cu vacancy, at the boundary: its route along [01-1] passes a form with an atom on another element's site, and such routes weren't sought systematically. For Co in place of Cu, with one Cu vacancy, at the boundary: its highest hop along [01-1] moves 3 atoms at once, by 6.5 Å in all, in a cell only 8.4 Å wide, so its barrier may depend on that width. For Co in place of Cu, with one Cu vacancy, in the perfect crystal: its route in any direction passes a form with an atom on another element's site, and such routes weren't sought systematically. At the boundary a lone Cu vacancy's lowest route passes through antisites in r²SCAN. Those weren't sought systematically beside the guest, so the guest's barrier may be too high, and its values don't compare with that vacancy's.", "r²SCAN": 0.41, "PBEsol": 0.38, "RPBE": 0.38}], "agreement": {"margin": 0.05, "PBEsol against r²SCAN": {"on_each_member's_sign": {"agree": 3, "disagree": 0, "too_close_to_tell": 1}, "on_each_pair's_order": {"agree": 6, "disagree": 0}, "mean_difference": -0.0075, "mean_absolute_difference_as_percent_of_the_mean_size": 8.8, "mean_absolute_difference_in_changes_between_members_as_percent_of_their_mean_size": 11.4}, "RPBE against r²SCAN": {"on_each_member's_sign": {"agree": 4, "disagree": 0}, "on_each_pair's_order": {"agree": 6, "disagree": 0}, "mean_difference": -0.04, "mean_absolute_difference_as_percent_of_the_mean_size": 12.4, "mean_absolute_difference_in_changes_between_members_as_percent_of_their_mean_size": 18.2}}}, {"quantity": "activation energy of that mover's dilute flux in the easiest direction less the perfect crystal's, in eV (with the segregation energy counted)", "methods_and_checks": ["r²SCAN forms and saddles in the DFT code, from a learned potential's search, with the other methods as single points on those structures, scaled to their own lattices. They're at 0 K, with one defect in a small periodic cell. Each migration barrier counts from the lowest state in its own cell, so a boundary that binds the mover can have a higher one than the crystal and still carry more. A migration barrier leaves out the cost of forming the defect. Antisites weren't sought beside a guest, while one of the host's own defects stands for any small group that was found with that atom less or more. Too few measurements could be compared to pass or fail our migration barriers in conducting compounds. The mean error of r²SCAN was 1.56 eV for 3 loosely measured activation energies of guests in films of TiN (205% of their size, with all of ours too high). Such measurements disagree widely, and a film may have open gaps between its grains. "], "members": [{"member": "(101)[010] symmetric tilt boundary", "note": "For Co in place of Cu, with one Cu vacancy, in the perfect crystal: its route in any direction passes a form with an atom on another element's site, and such routes weren't sought systematically. At the boundary a lone Cu vacancy's lowest route passes through antisites in r²SCAN. Those weren't sought systematically beside the guest, so the guest's barrier may be too high, and its values don't compare with that vacancy's.", "r²SCAN": -0.04, "PBEsol": 0.02, "RPBE": 0.0}, {"member": "(112)[1-10] symmetric tilt boundary", "note": "At the boundary its lowest form is Al on Cu, Cu on Al, Cu on Al and an empty site of Cu, which in r²SCAN is 0.00 eV under the lowest listed one with no antisite. For Co in place of Cu, with one Cu vacancy, at the boundary: its lowest form has an atom on another element's site, and might come apart. Such forms weren't sought systematically, so other cells may have one that was missed. The relaxed hops of its routes don't pass that form, so its barriers assume equilibrium between the forms, and leaving it may take more. For Co in place of Cu, with one Cu vacancy, in the perfect crystal: its route in any direction passes a form with an atom on another element's site, and such routes weren't sought systematically. At the boundary a lone Cu vacancy's lowest route passes through antisites in r²SCAN. Those weren't sought systematically beside the guest, so the guest's barrier may be too high, and its values don't compare with that vacancy's.", "r²SCAN": -0.09, "PBEsol": -0.09, "RPBE": -0.11}, {"member": "Σ5 (310)[001] symmetric tilt boundary", "note": "For Co in place of Cu, with one Cu vacancy, at the boundary: its route along [001] passes a form with an atom on another element's site, and such routes weren't sought systematically. For Co in place of Cu, with one Cu vacancy, in the perfect crystal: its route in any direction passes a form with an atom on another element's site, and such routes weren't sought systematically. At the boundary a lone Cu vacancy's lowest route passes through antisites in r²SCAN. Those weren't sought systematically beside the guest, so the guest's barrier may be too high, and its values don't compare with that vacancy's.", "r²SCAN": -0.22, "PBEsol": -0.31, "RPBE": -0.26}, {"member": "(211) twin boundary", "note": "For Co in place of Cu, with one Cu vacancy, at the boundary: its route along [01-1] passes a form with an atom on another element's site, and such routes weren't sought systematically. For Co in place of Cu, with one Cu vacancy, at the boundary: its highest hop along [01-1] moves 3 atoms at once, by 6.5 Å in all, in a cell only 8.4 Å wide, so its barrier may depend on that width. For Co in place of Cu, with one Cu vacancy, in the perfect crystal: its route in any direction passes a form with an atom on another element's site, and such routes weren't sought systematically. At the boundary a lone Cu vacancy's lowest route passes through antisites in r²SCAN. Those weren't sought systematically beside the guest, so the guest's barrier may be too high, and its values don't compare with that vacancy's.", "r²SCAN": -0.19, "PBEsol": -0.19, "RPBE": -0.16}], "agreement": {"margin": 0.05, "PBEsol against r²SCAN": {"on_each_member's_sign": {"agree": 3, "disagree": 0, "too_close_to_tell": 1}, "on_each_pair's_order": {"agree": 4, "disagree": 0, "too_close_to_tell": 2}, "mean_difference": -0.0075, "mean_absolute_difference_as_percent_of_the_mean_size": 27.8, "mean_absolute_difference_in_changes_between_members_as_percent_of_their_mean_size": 70.3}, "RPBE against r²SCAN": {"on_each_member's_sign": {"agree": 3, "disagree": 0, "too_close_to_tell": 1}, "on_each_pair's_order": {"agree": 3, "disagree": 0, "too_close_to_tell": 3}, "mean_difference": 0.0025, "mean_absolute_difference_as_percent_of_the_mean_size": 24.1, "mean_absolute_difference_in_changes_between_members_as_percent_of_their_mean_size": 45.3}}}]}